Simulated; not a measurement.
{"series": "The cleavage of rock-salt NaCl", "what_changes": "the plane", "about": "These values are gathered from the members' own records, and the series may have further members that aren't given here. A pair of members is compared in the methods that have both. The methods disagree on it if two put it in opposite orders, each by more than any stated margin, and it's otherwise too close to tell if one is within that margin. Signs are counted likewise. A percentage is null where the mean size is within the margin. Agreement between methods doesn't show that they're right.", "quantities": [{"quantity": "the lowest relaxed work of separation, in J/m²", "methods_and_checks": ["The work of separation is the energy to part the crystal at a cut, per unit area, and so is the sum of the two new faces' energies. The rigid one moves the two sides apart with no atom relaxed, and the traction is its slope with the opening. r²SCAN relaxed a member in VASP 6.6.1 (a patched build), and any other functional is a single point on its structures, strained to its own lattice but for HSE06 and r²SCAN+rVV10. On the cases calculated so far, the main method missed its check against published measurements, most of them taken from abstracts or at second hand: Griffith's toughness was off by 31% (0.18 MPa√m) at the median of 37 measured planes of brittle crystals, and too low in 25, and the order was right in 92% of the pairs whose measurements differ by over 30%. The plane of lowest toughness was one that is seen to cleave most readily in 36 of 47 crystals."], "members": [{"member": "(1 1 1)", "note": "The narrow slab's relaxation reaches its held middle, whose bonds changed by up to 4.7% and whose forces reach 0.5 eV/Å. So a thicker slab may give a lower work. The narrow slab relaxed without the dipole correction, though its faces' levels differ by 5.5 eV. With it its ions would move a little, and those levels with them. The cut's two faces differ, and charge or a field can pass between them through so thin a slab. The work may then depend on its thickness. The rigid cut has no gap, as is usual for a polar cut, whose work may be much lower with a stepped cut in a larger cell than was searched. From either of two starts, a single point for PBEsol's value kept under half the moments of the state that it repeats, so it may be another magnetic state's. From either of two starts, a single point for r²SCAN+rVV10's value kept under half the moments of the state that it repeats, so it may be another magnetic state's. HSE06 ended with another total moment than r²SCAN's, so its value may be another state's.", "r2SCAN": 0.907, "PBEsol": 0.771, "r2SCAN+rVV10": 1.083, "HSE06": 0.759}, {"member": "(1 0 0)", "r2SCAN": 0.412, "PBEsol": 0.343, "r2SCAN+rVV10": 0.564, "HSE06": 0.292}, {"member": "(1 1 0)", "r2SCAN": 0.65, "PBEsol": 0.554, "r2SCAN+rVV10": 0.818, "HSE06": 0.51}, {"member": "(2 1 0)", "r2SCAN": 0.591, "PBEsol": 0.498, "r2SCAN+rVV10": 0.761, "HSE06": 0.451}, {"member": "(2 1 1)", "note": "The narrow slab's relaxation reaches its held middle, whose bonds changed by up to 6.5% and whose forces reach 0.1 eV/Å. So a thicker slab may give a lower work.", "r2SCAN": 0.914, "PBEsol": 0.786, "r2SCAN+rVV10": 1.087, "HSE06": 0.754}], "agreement": {"margin": 0.03, "all methods": {"on_each_member's_sign": {"agree": 5, "disagree": 0}, "on_each_pair's_order": {"agree": 9, "disagree": 0, "too_close_to_tell": 1}}, "PBEsol against r2SCAN": {"on_each_member's_sign": {"agree": 5, "disagree": 0}, "on_each_pair's_order": {"agree": 9, "disagree": 0, "too_close_to_tell": 1}, "mean_difference": -0.104, "mean_absolute_difference_as_percent_of_the_mean_size": 15.0, "mean_absolute_difference_in_changes_between_members_as_percent_of_their_mean_size": 12.8}, "r2SCAN+rVV10 against r2SCAN": {"on_each_member's_sign": {"agree": 5, "disagree": 0}, "on_each_pair's_order": {"agree": 9, "disagree": 0, "too_close_to_tell": 1}, "mean_difference": 0.168, "mean_absolute_difference_as_percent_of_the_mean_size": 24.2, "mean_absolute_difference_in_changes_between_members_as_percent_of_their_mean_size": 4.0}, "HSE06 against r2SCAN": {"on_each_member's_sign": {"agree": 5, "disagree": 0}, "on_each_pair's_order": {"agree": 9, "disagree": 0, "too_close_to_tell": 1}, "mean_difference": -0.142, "mean_absolute_difference_as_percent_of_the_mean_size": 20.4, "mean_absolute_difference_in_changes_between_members_as_percent_of_their_mean_size": 6.7}}}, {"quantity": "the rigid work of separation, in J/m²", "methods_and_checks": ["The work of separation is the energy to part the crystal at a cut, per unit area, and so is the sum of the two new faces' energies. The rigid one moves the two sides apart with no atom relaxed, and the traction is its slope with the opening. r²SCAN relaxed a member in VASP 6.6.1 (a patched build), and any other functional is a single point on its structures, strained to its own lattice but for HSE06 and r²SCAN+rVV10. On the cases calculated so far, the main method missed its check against published measurements, most of them taken from abstracts or at second hand: Griffith's toughness was off by 31% (0.18 MPa√m) at the median of 37 measured planes of brittle crystals, and too low in 25, and the order was right in 92% of the pairs whose measurements differ by over 30%. The plane of lowest toughness was one that is seen to cleave most readily in 36 of 47 crystals."], "members": [{"member": "(1 1 1)", "note": "The narrow slab's relaxation reaches its held middle, whose bonds changed by up to 4.7% and whose forces reach 0.5 eV/Å. So a thicker slab may give a lower work. The narrow slab relaxed without the dipole correction, though its faces' levels differ by 5.5 eV. With it its ions would move a little, and those levels with them. The cut's two faces differ, and charge or a field can pass between them through so thin a slab. The work may then depend on its thickness. The rigid cut has no gap, as is usual for a polar cut, whose work may be much lower with a stepped cut in a larger cell than was searched. From either of two starts, a single point for PBEsol's value kept under half the moments of the state that it repeats, so it may be another magnetic state's. From either of two starts, a single point for r²SCAN+rVV10's value kept under half the moments of the state that it repeats, so it may be another magnetic state's. HSE06 ended with another total moment than r²SCAN's, so its value may be another state's.", "r2SCAN": 3.74, "PBEsol": 3.36, "r2SCAN+rVV10": 3.87}, {"member": "(1 0 0)", "r2SCAN": 0.427, "PBEsol": 0.358, "r2SCAN+rVV10": 0.575}, {"member": "(1 1 0)", "r2SCAN": 0.857, "PBEsol": 0.763, "r2SCAN+rVV10": 1.013}, {"member": "(2 1 0)", "r2SCAN": 0.713, "PBEsol": 0.624, "r2SCAN+rVV10": 0.873}, {"member": "(2 1 1)", "note": "The narrow slab's relaxation reaches its held middle, whose bonds changed by up to 6.5% and whose forces reach 0.1 eV/Å. So a thicker slab may give a lower work.", "r2SCAN": 1.536, "PBEsol": 1.41, "r2SCAN+rVV10": 1.693}], "agreement": {"margin": 0.03, "all methods": {"on_each_member's_sign": {"agree": 5, "disagree": 0}, "on_each_pair's_order": {"agree": 10, "disagree": 0}}, "PBEsol against r2SCAN": {"on_each_member's_sign": {"agree": 5, "disagree": 0}, "on_each_pair's_order": {"agree": 10, "disagree": 0}, "mean_difference": -0.152, "mean_absolute_difference_as_percent_of_the_mean_size": 10.4, "mean_absolute_difference_in_changes_between_members_as_percent_of_their_mean_size": 8.8}, "r2SCAN+rVV10 against r2SCAN": {"on_each_member's_sign": {"agree": 5, "disagree": 0}, "on_each_pair's_order": {"agree": 10, "disagree": 0}, "mean_difference": 0.15, "mean_absolute_difference_as_percent_of_the_mean_size": 10.3, "mean_absolute_difference_in_changes_between_members_as_percent_of_their_mean_size": 0.9}}}, {"quantity": "the peak of the rigid traction, in GPa", "methods_and_checks": ["The work of separation is the energy to part the crystal at a cut, per unit area, and so is the sum of the two new faces' energies. The rigid one moves the two sides apart with no atom relaxed, and the traction is its slope with the opening. r²SCAN relaxed a member in VASP 6.6.1 (a patched build), and any other functional is a single point on its structures, strained to its own lattice but for HSE06 and r²SCAN+rVV10. On the cases calculated so far, the main method missed its check against published measurements, most of them taken from abstracts or at second hand: Griffith's toughness was off by 31% (0.18 MPa√m) at the median of 37 measured planes of brittle crystals, and too low in 25, and the order was right in 92% of the pairs whose measurements differ by over 30%. The plane of lowest toughness was one that is seen to cleave most readily in 36 of 47 crystals."], "members": [{"member": "(1 1 1)", "note": "The narrow slab's relaxation reaches its held middle, whose bonds changed by up to 4.7% and whose forces reach 0.5 eV/Å. So a thicker slab may give a lower work. The narrow slab relaxed without the dipole correction, though its faces' levels differ by 5.5 eV. With it its ions would move a little, and those levels with them. The cut's two faces differ, and charge or a field can pass between them through so thin a slab. The work may then depend on its thickness. The rigid cut has no gap, as is usual for a polar cut, whose work may be much lower with a stepped cut in a larger cell than was searched. From either of two starts, a single point for PBEsol's value kept under half the moments of the state that it repeats, so it may be another magnetic state's. From either of two starts, a single point for r²SCAN+rVV10's value kept under half the moments of the state that it repeats, so it may be another magnetic state's. HSE06 ended with another total moment than r²SCAN's, so its value may be another state's.", "r2SCAN": 12.4, "PBEsol": 11.5, "r2SCAN+rVV10": 12.7}, {"member": "(1 0 0)", "r2SCAN": 3.23, "PBEsol": 2.88, "r2SCAN+rVV10": 3.83}, {"member": "(1 1 0)", "r2SCAN": 4.83, "PBEsol": 4.34, "r2SCAN+rVV10": 5.38}, {"member": "(2 1 0)", "r2SCAN": 4.16, "PBEsol": 3.68, "r2SCAN+rVV10": 4.74}, {"member": "(2 1 1)", "note": "The narrow slab's relaxation reaches its held middle, whose bonds changed by up to 6.5% and whose forces reach 0.1 eV/Å. So a thicker slab may give a lower work.", "r2SCAN": 6.2, "PBEsol": 5.62, "r2SCAN+rVV10": 6.67}], "agreement": {"margin": 0.3, "all methods": {"on_each_member's_sign": {"agree": 5, "disagree": 0}, "on_each_pair's_order": {"agree": 10, "disagree": 0}}, "PBEsol against r2SCAN": {"on_each_member's_sign": {"agree": 5, "disagree": 0}, "on_each_pair's_order": {"agree": 10, "disagree": 0}, "mean_difference": -0.56, "mean_absolute_difference_as_percent_of_the_mean_size": 9.1, "mean_absolute_difference_in_changes_between_members_as_percent_of_their_mean_size": 5.9}, "r2SCAN+rVV10 against r2SCAN": {"on_each_member's_sign": {"agree": 5, "disagree": 0}, "on_each_pair's_order": {"agree": 10, "disagree": 0}, "mean_difference": 0.5, "mean_absolute_difference_as_percent_of_the_mean_size": 8.1, "mean_absolute_difference_in_changes_between_members_as_percent_of_their_mean_size": 3.5}}}, {"quantity": "Griffith's toughness at its least, in MPa√m", "methods_and_checks": ["The work of separation is the energy to part the crystal at a cut, per unit area, and so is the sum of the two new faces' energies. The rigid one moves the two sides apart with no atom relaxed, and the traction is its slope with the opening. r²SCAN relaxed a member in VASP 6.6.1 (a patched build), and any other functional is a single point on its structures, strained to its own lattice but for HSE06 and r²SCAN+rVV10. On the cases calculated so far, the main method missed its check against published measurements, most of them taken from abstracts or at second hand: Griffith's toughness was off by 31% (0.18 MPa√m) at the median of 37 measured planes of brittle crystals, and too low in 25, and the order was right in 92% of the pairs whose measurements differ by over 30%. The plane of lowest toughness was one that is seen to cleave most readily in 36 of 47 crystals."], "members": [{"member": "(1 1 1)", "note": "The narrow slab's relaxation reaches its held middle, whose bonds changed by up to 4.7% and whose forces reach 0.5 eV/Å. So a thicker slab may give a lower work. The narrow slab relaxed without the dipole correction, though its faces' levels differ by 5.5 eV. With it its ions would move a little, and those levels with them. The cut's two faces differ, and charge or a field can pass between them through so thin a slab. The work may then depend on its thickness. The rigid cut has no gap, as is usual for a polar cut, whose work may be much lower with a stepped cut in a larger cell than was searched. From either of two starts, a single point for PBEsol's value kept under half the moments of the state that it repeats, so it may be another magnetic state's. From either of two starts, a single point for r²SCAN+rVV10's value kept under half the moments of the state that it repeats, so it may be another magnetic state's. HSE06 ended with another total moment than r²SCAN's, so its value may be another state's.", "r2SCAN": 0.203}, {"member": "(1 0 0)", "r2SCAN": 0.14}, {"member": "(1 1 0)", "r2SCAN": 0.169}, {"member": "(2 1 0)", "r2SCAN": 0.164}, {"member": "(2 1 1)", "note": "The narrow slab's relaxation reaches its held middle, whose bonds changed by up to 6.5% and whose forces reach 0.1 eV/Å. So a thicker slab may give a lower work.", "r2SCAN": 0.203}]}]}